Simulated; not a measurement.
{"material": "Pm-3m VIr₃(111) on Fdd2 PtF₄(010)", "family": "metals on semiconductors and insulators", "design": {"substrate": "PtF4", "film": "VIr3", "fit": 1}, "method": "One abrupt interface between two stoichiometric slabs in vacuum, at 0 K, with the film strained to the substrate. Indices are on the axes of each space group's standard setting. Each crystal was relaxed beforehand in r²SCAN+rVV10 in VASP. The learned potential PET-MAD ranked its faces and endings, and with D3 chose the arrangement, and but for magnetic metals and some other magnets set the film's thinning and inner displacements and each slab's far face, which DFT holds as they are. r²SCAN+rVV10 in our DFT code (PAW, 480 eV, dipole correction) relaxed up to 6 Å on each side of the interface, and the same atoms of each slab alone, for up to three pairs of endings. The values are those of the pair with the highest work of separation less the cost of its two cuts, which is the potential's less what the bare slabs gain in DFT. Band edges are those of the unstrained bulk crystals in HSE06, plus any spin–orbit shift from r²SCAN in VASP, lined up by the atoms' potentials in each slab's middle, and followed to the interface along any field there.", "check_against_measurements": {"summary": "The barriers were compared with published measurements on 249 pairs, whatever face was measured and with a pair's two barriers related by its measured gap, and were 0.45 eV off for electrons and 0.53 for holes (root mean square), with the largest misses on wide gaps. Their differences between two substrates under one metal beat predicting none, though for electrons only narrowly without the gaps of over 5 eV, but those between two metals on one substrate didn't: they were 0.44 eV off against 0.38, though 70% of those measured at 0.2 eV or more had the right sign. The works were compared with those of 62 pairs, mostly from liquid drops on ceramics or glass and then raised by 28% (the median by which the solid metals' calculated surface energies exceed their liquids' measured surface tensions), and were 0.76 J/m² too high on average, most of all on nitrides, SiC and diamond, and their differences were worse than predicting none (1.04 against 0.54 J/m²). The dipole is unchecked. Where two metals' barriers were calculated to differ by 0.65 eV or more, the measured difference was typically a third of that, so a ranking of metals is the calculation's, and may not hold in real contacts. The 25 electron barriers that were calculated at 0.6 eV or less, with 1.5 eV or more for holes, were 0.5 eV too low on average. About a fifth of the library was added after this comparison: most of its magnets, ordered alloys and semimetals, every crystal of over 24 atoms, and those with Pr, Nd or a noble gas. Eleven electron barriers with those metals, seven of them Cr's, were then 0.77 eV off, or 0.43 without Cr on BN, which was 2.2 eV too low. Three more were stopped unfinished.", "properties": {"electron barrier": {"bar": "missed, with an error in a change of substrate of 0.63 eV, against a bar of 0.40 and 1.31 for predicting no change", "least_change_taken_as_resolved": "0.65 eV"}, "hole barrier": {"bar": "missed, with an error in a change of substrate of 0.80 eV, against a bar of 0.40 and 1.71 for predicting no change", "least_change_taken_as_resolved": "0.8 eV"}}, "failed": {"a barrier's change between two metals on one substrate": "an error of 0.44 eV, against a bar of 0.40 and 0.38 for predicting no change", "work of separation": "an error in a change of 1.04 J/m², against a bar of 0.45 and 0.54 for predicting no change"}}, "known_limit": "Against measurements of liquid metals on crystals with a gap, this method's works of separation did worse than predicting no change. They are those of ideal, clean faces, and can be many times the measured ones, above all on diamond, SiC and nitrides.", "warnings": ["Nothing tests how far the two crystals would react in time, or whether this interface could be grown. Other faces, endings or oxygen contents can give very different values."], "caution": "Some of these results are doubtful; see the notes after them.", "substrate": {"formula": "PtF4", "space_group": "Fdd2", "lattice_lengths_A": [9.236, 9.595, 5.534], "face": "(010)", "cells_in_the_ending": 1, "outer_planes_before_relaxing": "F, F at 0.8 Å, Pt at 1.6 Å, F₂ at 2.4 Å (the cut goes through a plane of F₂, and leaves it partly filled, with F)", "on_the_relaxed_bare_face": "each element's outermost atom lies at a depth of 0.0 Å for F and 1.4 Å for Pt", "hse06_gap_eV": 3.3, "r2scan_rvv10_gap_without_spin_orbit_coupling_eV": 1.82, "spin_orbit_coupling_included": true, "bare_ionisation_energy_eV": 11.68, "bare_electron_affinity_eV": 8.38}, "film": {"formula": "VIr3", "space_group": "Pm-3m", "lattice_lengths_A": [3.8, 3.8, 3.8], "face": "(111)", "cells_in_the_ending": 1, "outer_planes_before_relaxing": "VIr₃, VIr₃ at 2.2 Å", "on_the_relaxed_bare_face": "each element's outermost atom lies at a depth of 0.0 Å for Ir and 0.1 Å for V", "note": "The lattice lengths are the unstrained crystal's, and the bare levels the strained film's.", "bare_work_function_eV": 5.45}, "fit": "1 cell of VIr₃(111) on 1 of PtF₄(010), with [1-10] along [101], in 25.6 Å² and 64 atoms; the film is strained by +3.0% and −0.8% in the plane and −0.3% along its normal", "values": {"electron_barrier_eV": 0.5, "hole_barrier_eV": 2.8, "work_of_separation_J_per_m2": 3.27, "shortest_distance_across_A": 1.74, "interface_dipole_eV": -3.43}, "standard_errors": {}, "definitions": {"electron_barrier_eV": "The substrate's conduction edge less the Fermi level.", "hole_barrier_eV": "The Fermi level less the substrate's valence edge.", "work_of_separation_J_per_m2": "The energy to part the interface into two relaxed slabs, with the film still strained.", "shortest_distance_across_A": "The shortest distance between an atom of the substrate and one of the film.", "interface_dipole_eV": "How far joining raises the film's levels against the substrate's, from where a common vacuum level puts them."}, "search": ["the learned potential PET-MAD, with D3's dispersion, relaxed 32 placings, and has a work of separation of 3.25 J/m² for this one", "PtF₄ ends, before relaxing and in one cell of its face, in F, F at 0.8 Å, Pt at 1.6 Å, F₂ at 2.4 Å (the cut goes through a plane of F₂, and leaves it partly filled, with F)", "VIr₃ ends, before relaxing and in one cell of its face, in VIr₃, VIr₃ at 2.2 Å"], "other_endings": [], "bonding": "shortest distance across 1.74 Å (V–F, the film's atom first); contacts within 1.17 times their covalent radii and 0.7 Å of both atoms' shortest: V–F 3.9 per nm² at 1.74 Å, Ir–F 7.8 per nm² at 2.10–2.11 Å, Ir–Pt 3.9 per nm² at 2.99 Å", "structure": {"cell_A": [[5.383, 0.0, 0.0], [2.539, 4.747, 0.0], [0.0, 0.0, 46.08]], "symbols": "F F Pt F F F F Pt F F F F Pt F F F F Pt F F F F Pt F F F F Pt F F F F Pt F F F F Pt F F V Ir Ir Ir V Ir Ir Ir V Ir Ir Ir V Ir Ir Ir V Ir Ir Ir V Ir Ir Ir", "substrate_atoms": 40, "positions_from_the_learned_potential_A": [[4.39, 0.1, 7.1], [1.58, 0.1, 7.8], [5.35, 0.37, 8.69], [2.27, 3.35, 9.24], [3.58, 0.85, 9.58], [0.95, 0.81, 10.39], [4.91, 3.16, 10.23], [2.67, 0.05, 11.13], [6.84, 4.2, 11.85], [2.9, 1.87, 11.99], [4.18, 4.22, 12.71], [5.55, 1.86, 12.75], [3.95, 2.4, 13.56], [3.62, 0.72, 14.36], [2.21, 3.08, 14.38], [4.9, 3.08, 15.15], [0.93, 0.72, 15.16], [6.64, 2.4, 15.96], [2.89, 1.89, 16.76], [6.86, 4.25, 16.77], [5.59, 1.87, 17.55], [4.16, 4.26, 17.56], [5.37, 0.03, 18.36], [2.2, 3.09, 19.16], [3.63, 0.7, 19.17], [0.94, 0.7, 19.95], [4.89, 3.09, 19.96], [2.68, 0.03, 20.76], [6.84, 4.22, 21.55], [2.89, 1.85, 21.67], [4.2, 4.21, 22.37], [5.65, 1.82, 22.24], [4.09, 2.34, 23.15], [3.92, 0.63, 23.94], [2.49, 2.91, 24.32], [5.33, 2.95, 24.57], [3.85, 2.63, 26.43], [1.28, 1.7, 25.34], [2.56, 0.41, 26.09], [5.37, 0.42, 26.12], [6.59, 4.2, 38.91], [2.61, 1.82, 38.97], [5.36, 1.8, 38.97], [3.89, 4.26, 38.98], [1.29, 1.03, 36.94], [5.24, 3.4, 36.86], [2.56, 3.4, 36.85], [3.98, 1.04, 36.85], [3.92, 2.6, 34.61], [5.34, 0.23, 34.66], [2.65, 0.23, 34.67], [6.61, 2.61, 34.67], [6.53, 4.19, 32.55], [2.59, 1.8, 32.49], [5.27, 1.81, 32.48], [3.85, 4.17, 32.48], [1.26, 1.02, 30.2], [5.21, 3.39, 30.28], [2.5, 3.39, 30.3], [3.94, 1.02, 30.28], [3.84, 2.67, 28.17], [5.31, 0.2, 28.18], [2.62, 0.21, 28.16], [6.58, 2.54, 28.14]], "relaxed_positions_A": [[4.39, 0.1, 7.1], [1.58, 0.1, 7.8], [5.35, 0.37, 8.69], [2.27, 3.35, 9.24], [3.58, 0.85, 9.58], [0.95, 0.81, 10.39], [4.91, 3.16, 10.23], [2.67, 0.05, 11.13], [6.84, 4.2, 11.85], [2.9, 1.87, 11.99], [4.18, 4.22, 12.71], [5.55, 1.86, 12.75], [3.95, 2.4, 13.56], [3.62, 0.72, 14.36], [2.21, 3.08, 14.38], [4.9, 3.08, 15.15], [0.93, 0.72, 15.16], [6.64, 2.4, 15.96], [2.89, 1.89, 16.76], [6.86, 4.25, 16.77], [5.59, 1.87, 17.55], [4.16, 4.26, 17.56], [5.37, 0.03, 18.36], [2.2, 3.09, 19.16], [3.63, 0.7, 19.17], [0.94, 0.7, 19.95], [4.89, 3.09, 19.96], [2.68, 0.03, 20.76], [6.84, 4.24, 21.54], [2.89, 1.84, 21.64], [4.2, 4.21, 22.36], [5.67, 1.83, 22.23], [4.09, 2.34, 23.13], [3.92, 0.64, 23.91], [2.49, 2.89, 24.23], [5.33, 2.95, 24.52], [3.84, 2.68, 26.41], [1.28, 1.68, 25.31], [2.56, 0.42, 26.08], [5.37, 0.44, 26.11], [6.61, 4.24, 38.9], [2.64, 1.87, 38.96], [5.39, 1.85, 38.96], [3.92, 4.3, 38.96], [1.32, 1.08, 36.93], [5.27, 3.45, 36.84], [2.59, 3.45, 36.84], [4.01, 1.08, 36.84], [3.95, 2.65, 34.59], [5.36, 0.28, 34.65], [2.68, 0.27, 34.65], [6.63, 2.66, 34.65], [6.57, 4.24, 32.53], [2.6, 1.85, 32.47], [5.29, 1.86, 32.47], [3.87, 4.21, 32.47], [1.27, 1.05, 30.2], [5.23, 3.43, 30.27], [2.55, 3.41, 30.27], [3.95, 1.08, 30.27], [3.89, 2.66, 28.14], [5.31, 0.25, 28.2], [2.61, 0.26, 28.18], [6.59, 2.58, 28.16]], "largest_force_eV_per_A": 0.061}, "notes_on_the_results": {"warnings": ["The slab of PtF₄ carries a field, by which its levels are put 0.24 eV lower at the interface than in its middle. The values are less sure for that.", "Alone, the slab of PtF₄ has states deep in its gap, as a face that isn't fully reconstructed does. Its bare levels, the dipole and the work may therefore be far from a real surface's, and so may the line-up where the crystals hardly bond.", "The joined cell has rearranged, moving an atom of F in PtF₄ by 3.3 Å, and another search could end elsewhere.", "The crystals have begun to react or mix, and the values include that. These atoms have lost at least half of their shortest bonds to their own crystal, and are bonded to the other: 1 F of PtF₄ (from Pt to V).", "Alone, the slab of PtF₄ has rearranged, moving an atom of F by 1.9 Å. Its bare levels are that slab's, and the work is measured against it."]}, "run_times": ["structure search with the learned potential PET-MAD and D3 (64 atoms): 223 s on 16 vCPUs (Intel Xeon).", "r²SCAN+rVV10 potentials and edges of a bulk crystal in our DFT code (10 atoms): 12 s on 16 vCPUs (AMD EPYC).", "HSE06 band edges of a bulk crystal in our DFT code (10 atoms): 19 s on 16 vCPUs (AMD EPYC).", "r²SCAN+rVV10 relaxation of a slab in our DFT code, 3 runs (24 to 64 atoms): 39 to 486 s each on 16 vCPUs (AMD EPYC, Intel Xeon).", "r²SCAN+rVV10 single point of a slab in our DFT code, 3 runs (24 to 64 atoms): 25 to 207 s each on 16 vCPUs (AMD EPYC)."]}